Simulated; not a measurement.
{"reaction": "Pt(CH3)2(cod) + AlI3 → Pt(CH3)(cod)I + Al(CH3)I2", "what": "Exchange of ligands in the gas: CH3 on Pt changes places with I on the Al of AlI3.", "abbreviations": {"cod": "1,5-cyclooctadiene, C8H12"}, "about": "One reaction of two uncharged molecules in the gas. The first is a precursor for atomic layer or chemical vapour deposition, a fragment of one or the product of its earlier exchanges, and the other a co-reactant, etchant, by-product or radical that it may meet. Such reactions run where doses overlap, and are only analogues of those on a surface. The reaction was listed by rule, so the same pair may react faster in another way, and its molecules may never have been made. Each is taken as a monomer, though some, such as BH3 and many of Al's, dimerise. Formulas show which atoms are joined, and no multiple bonds.", "method": {"program": "PySCF 2.15.1, in Gaussian basis sets with density fitting. Elements beyond Kr have scalar-relativistic core potentials, and lighter ones no relativity.", "search": "The learned potential OrbMol-v2 searched each molecule's shapes, conformers and spins. It sought the path from random guesses with the bonds half made, and by drawing the free molecules together, and followed each saddle down on both sides. Isomers of one complex are taken to interconvert freely.", "structures": "The lowest few forms of each molecule and the lowest path's saddles were relaxed in ωB97X-D3(BJ), in def2-TZVP with def2-SVP on C and H. So were that path's intermediates, and the reactants' complex and the deepest one where the potential binds them by over 34 kJ/mol, in one whole spin. That functional also gave the harmonic vibrations (by finite differences), the dipoles, the Mayer bond orders and the Hirshfeld charges, whose free atoms are spherical, spin-restricted Hartree–Fock ones.", "energies": "Single points on those structures in def2-TZVPD, with no counterpoise correction. ωB97M-V is the main method, and each molecule has the spin that is lowest in it. Open shells are unrestricted, and so is a singlet saddle, pair's complex or molecule with a partly filled d shell, where ωB97X-D3(BJ) finds that lower. Those states were tested for stability only in that functional, from which the others start. The d⁰ molecules of Cr, Ru and Os were tested too, unless a doubt says otherwise, but are taken as open shells only where all four functionals prefer that by 8 kJ/mol or more, since exact exchange favours it. Other singlet molecules are restricted and untested. r²SCAN has no exact exchange, and usually puts barriers too low. Spin–orbit coupling is left out, but for the levels of free O, OH and halogen atoms, which are from separate first-order PBE0 runs in our DFT code.", "thermal_terms": "Ideal gases at 1 bar, of rigid rotors with unscaled harmonic vibrations, each in one conformer. The entropy of modes under about 100 cm⁻¹ is damped by Grimme's formula. All the methods share these terms.", "rates": "Transition-state theory from the free reactants over each saddle, with Eckart's tunnelling. That is in series with their meeting, as hard spheres 5 Å across, and with the products' parting, by detailed balance with such a meeting (or for a single product, with its falling apart at kT/h). They're forward rates, in the limit of high pressure, with any complex in a steady state. An error of 10 kJ/mol changes one eightfold at 300 °C. The shared entropies' error can be tenfold too, and isn't in the spread."}, "known_errors": ["Against measurements on small molecules, ωB97M-V missed three of our five marks. Its reaction enthalpies are off by 7 kJ/mol on average (8%) in 27 cases with no transition metal, which passed, and by 20 (24%) in 14 with one, which missed. Its 16 rates of abstraction are off threefold on average, which passed. Its 12 other rates are off twentyfold, and their changes between like cases by 106%, which missed. The worst are its only two of transition metals: Ti(NMe2)4 with NH3 is ten million times too slow, for no known reason, and Fe(CO)4 with H2, which changes spin, 20,000 times too fast. Its 20 activation energies are off by 7 kJ/mol (42%), which missed. In that order CCSD(T), which lacks that Ti case, is off by 6%, 16%, elevenfold, eightfold and 21%. Four more cases have no calculated rate. Nearly all the rates are of silanes and germanes, and none is of Mo, W, Ru, Rh or Ir, nor of an exchange between centres, a silylation, an addition to an oxo or a transfer of O.", "In 47 random cases with a rate, most of them small, a separate search from other random starts gave one over ten times higher in 1 (2%), by 300,000 times, and over ten times lower in 2.", "DFT refines only the potential's lowest saddle for a stage, unless that fails. "], "molecules": {"Pt(CH3)2(cod)": {"spin": "singlet", "reacting_bonds": ["Pt–C 2.06 Å, order 0.93"], "charges_e": ["Pt +0.36"], "dipole_D": 3.82, "symmetry_number": 2}, "AlI3": {"spin": "singlet", "reacting_bonds": ["Al–I 2.43 Å, order 1.29"], "charges_e": ["Al +0.35"], "dipole_D": 0.01, "symmetry_number": 6}, "Pt(CH3)(cod)I": {"spin": "singlet", "reacting_bonds": ["Pt–I 2.58 Å, order 0.80"], "charges_e": ["Pt +0.35"], "dipole_D": 6.89, "symmetry_number": 1}, "Al(CH3)I2": {"spin": "singlet", "reacting_bonds": ["Al–C 1.93 Å, order 1.14"], "charges_e": ["Al +0.44"], "dipole_D": 1.76, "symmetry_number": 2}}, "reaction_enthalpy_at_298_K_kJ_mol": {"ωB97M-V": -25.4, "PW6B95-D3(BJ)": -25.3, "PBE0-D3(BJ)": -24.1, "r²SCAN-D4": -19.7, "range": "5.7 kJ/mol, 24% of their mean size", "signs": "agree"}, "of_which_zero_point_kJ_mol": -1.3, "reaction_entropy_at_298_K_J_mol_K": 27.3, "ωB97M-V_reaction_free_energy_at_1_bar_kJ_mol": {"100 °C": -35.3, "200 °C": -37.6, "300 °C": -39.9, "400 °C": -42.1}, "paths": [{"whole_spin": "singlet", "tries": 212, "path": "The lowest found. A lower one may exist.", "stages": [{"saddle_between": "an intermediate with both the old and the new bonds and the products' complex, by descents in DFT", "imaginary_mode_cm-1": "54i", "enthalpy_over_the_free_reactants_at_298_K_kJ_mol": {"ωB97M-V": -73.1, "PW6B95-D3(BJ)": -77.0, "PBE0-D3(BJ)": -73.8, "r²SCAN-D4": -53.7, "range": "23.3 kJ/mol, 34% of their mean size", "signs": "agree"}, "of_which_zero_point_kJ_mol": 3.8, "entropy_at_298_K_J_mol_K": -201.1, "parting": ["Pt–C 2.73 Å, order 0.20", "Al–I 2.60 Å, order 0.70"], "forming": ["Pt–I 2.71 Å, order 0.54", "Al–C 1.98 Å, order 0.98"], "charge_on_the_first_reactants_atoms_e": 0.29, "structure_Å": "Pt 0.00 0.00 0.00; C 0.62 -0.69 -1.83; H -0.22 -0.69 -2.53; H 1.43 -0.07 -2.24; H 0.99 -1.73 -1.73; C -1.58 1.68 -1.47; H -2.19 2.60 -1.39; H -1.34 1.51 -2.53; H -0.63 1.96 -0.96; C 1.92 -0.32 0.78; H 2.41 -1.09 0.17; C 1.85 0.98 0.21; H 2.31 1.10 -0.77; C 1.75 2.29 0.98; H 2.76 2.60 1.32; H 1.42 3.06 0.27; C 0.78 2.23 2.16; H 1.28 1.87 3.07; H 0.43 3.25 2.39; C -0.44 1.37 1.90; H -1.37 1.88 1.61; C -0.56 0.05 2.27; H -1.58 -0.36 2.29; C 0.52 -0.82 2.87; H 0.21 -1.86 2.71; H 0.53 -0.66 3.97; C 1.92 -0.61 2.28; H 2.45 0.21 2.80; H 2.52 -1.51 2.47; Al -2.93 0.37 -0.89; I -4.44 -0.12 -2.80; I -4.18 1.12 1.15; I -1.91 -1.92 -0.20"}], "lowest_complexes_found": [{"what": "the products' complex", "enthalpy_over_the_free_reactants_at_298_K_kJ_mol": {"ωB97M-V": -117.8, "PW6B95-D3(BJ)": -122.9, "PBE0-D3(BJ)": -120.2, "r²SCAN-D4": -94.7, "range": "28.2 kJ/mol, 25% of their mean size", "signs": "agree"}, "entropy_at_298_K_J_mol_K": -181.3, "parting": ["Pt–C 5.19 Å, order 0.00", "Al–I 2.58 Å, order 0.76"], "forming": ["Pt–I 2.77 Å, order 0.47", "Al–C 1.94 Å, order 1.17"], "other_bonds_between_the_two": ["Pt–I 2.79 Å, order 0.46"], "charge_on_the_first_reactants_atoms_e": 0.12}, {"what": "the reactants' complex", "enthalpy_over_the_free_reactants_at_298_K_kJ_mol": {"ωB97M-V": -94.4, "PW6B95-D3(BJ)": -103.8, "PBE0-D3(BJ)": -93.8, "r²SCAN-D4": -73.6, "range": "30.2 kJ/mol, 33% of their mean size", "signs": "agree"}, "entropy_at_298_K_J_mol_K": -188.2, "parting": ["Pt–C 2.05 Å, order 0.94", "Al–I 2.51 Å, order 0.99"], "forming": ["Pt–I 3.90 Å, order 0.07", "Al–C 2.73 Å, order 0.19"], "other_bonds_between_the_two": ["Pt–Al 2.53 Å, order 0.55", "C–Al 2.90 Å, order 0.13"], "charge_on_the_first_reactants_atoms_e": 0.39}]}], "rates": {"°C": [100, 200, 300, 400], "log10_rate_constant_cm3_per_molecule_and_s": {"ωB97M-V": [-9.8, -9.8, -10.4, -11.2], "PW6B95-D3(BJ)": [-9.8, -9.8, -10.1, -10.9], "PBE0-D3(BJ)": [-9.8, -9.8, -10.3, -11.2], "r²SCAN-D4": [-10.0, -11.1, -12.0, -12.7], "range": [0.2, 1.3, 1.9, 1.8]}, "ωB97M-V_log10_chance_per_collision": [0.0, -0.1, -0.7, -1.5], "ωB97M-V_limited_at_300_°C_by": "a saddle", "ωB97M-V_tunnelling_factor_at_the_highest_saddle": [1.0, 1.0, 1.0, 1.0]}, "doubts": ["Some of these results are doubtful; see the notes after them."], "notes_on_the_results": {"doubts": ["In DFT the singlet path stops at an intermediate, and the rest of the way wasn't followed, so a higher saddle may have been missed.", "Its highest saddle lies below the free reactants in electronic energy, where transition-state theory overstates the rate. No barrier was sought on the way into the complex before it."]}, "run_times": ["search over shapes, conformers and spins, with the learned potential OrbMol-v2, 2 runs (26 to 29 atoms): 118 to 180 s each on 16 vCPUs (AMD EPYC, Intel Xeon).", "ωB97X-D3(BJ) relaxations and vibrations, and single points in four functionals, in PySCF, 4 runs (4 to 29 atoms): 127 to 4,208 s each on 8 vCPUs (AMD EPYC).", "search over shapes, conformers and spins, with the learned potential OrbMol-v2, 2 runs (4 to 7 atoms): 13 to 17 s each on 4 vCPUs (AMD EPYC, Intel Xeon).", "search for a reaction's path, with the learned potential OrbMol-v2, 2 runs (33 atoms): 2,807 to 3,706 s each on 16 vCPUs (AMD EPYC).", "a saddle search in PySCF, with no result as it passed its time limit: 60,004 s on 32 vCPUs (AMD EPYC).", "ωB97X-D3(BJ) saddle search and vibrations, and single points in four functionals, in PySCF (33 atoms): 19,126 s on 60 vCPUs (AMD EPYC).", "ωB97X-D3(BJ) relaxation of a complex, its vibrations, and single points in four functionals, in PySCF, 2 runs (33 atoms): 6,152 to 7,118 s each on 32 vCPUs (AMD EPYC)."]}